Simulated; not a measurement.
{"material": "Pm-3m MgPd(100) on P-3m1 SrMg₂Bi₂(10-11)", "family": "metals on semiconductors and insulators", "design": {"substrate": "SrMg2Bi2", "film": "MgPd", "fit": 1}, "method": "One abrupt interface between two stoichiometric slabs in vacuum, at 0 K, with the film strained to the substrate. Indices are on the axes of each space group's standard setting. Each crystal was relaxed beforehand in r²SCAN+rVV10 in VASP. The learned potential PET-MAD ranked its faces and endings, and with D3 chose the arrangement, and but for magnetic metals and some other magnets set the film's thinning and inner displacements and each slab's far face, which DFT holds as they are. r²SCAN+rVV10 in our DFT code (PAW, 480 eV, dipole correction) relaxed up to 6 Å on each side of the interface, and the same atoms of each slab alone, for up to three pairs of endings. The values are those of the pair with the highest work of separation less the cost of its two cuts, which is the potential's less what the bare slabs gain in DFT. Band edges are those of the unstrained bulk crystals in HSE06, plus any spin–orbit shift, lined up by the atoms' potentials in each slab's middle, and followed to the interface along any field there. The spin–orbit shifts of SrMg₂Bi₂ are HSE06's own, on that build. They're how far the whole zone's edges move, against the mean potential, when the coupling is turned on.", "check_against_measurements": {"summary": "The barriers were compared with published measurements on 249 pairs, whatever face was measured and with a pair's two barriers related by its measured gap, and were 0.45 eV off for electrons and 0.53 for holes (root mean square), with the largest misses on wide gaps. Their differences between two substrates under one metal beat predicting none, though for electrons only narrowly without the gaps of over 5 eV, but those between two metals on one substrate didn't: they were 0.44 eV off against 0.38, though 70% of those measured at 0.2 eV or more had the right sign. The works were compared with those of 62 pairs, mostly from liquid drops on ceramics or glass and then raised by 28% (the median by which the solid metals' calculated surface energies exceed their liquids' measured surface tensions), and were 0.76 J/m² too high on average, most of all on nitrides, SiC and diamond, and their differences were worse than predicting none (1.04 against 0.54 J/m²). The dipole is unchecked. Where two metals' barriers were calculated to differ by 0.65 eV or more, the measured difference was typically a third of that, so a ranking of metals is the calculation's, and may not hold in real contacts. The 25 electron barriers that were calculated at 0.6 eV or less, with 1.5 eV or more for holes, were 0.5 eV too low on average. About a fifth of the library was added after this comparison: most of its magnets, ordered alloys and semimetals, every crystal of over 24 atoms, and those with Pr, Nd or a noble gas. Eleven electron barriers with those metals, seven of them Cr's, were then 0.77 eV off, or 0.43 without Cr on BN, which was 2.2 eV too low. Three more were stopped unfinished.", "properties": {"electron barrier": {"bar": "missed, with an error in a change of substrate of 0.63 eV, against a bar of 0.40 and 1.31 for predicting no change", "least_change_taken_as_resolved": "0.65 eV"}, "hole barrier": {"bar": "missed, with an error in a change of substrate of 0.80 eV, against a bar of 0.40 and 1.71 for predicting no change", "least_change_taken_as_resolved": "0.8 eV"}}, "failed": {"a barrier's change between two metals on one substrate": "an error of 0.44 eV, against a bar of 0.40 and 0.38 for predicting no change", "work of separation": "an error in a change of 1.04 J/m², against a bar of 0.45 and 0.54 for predicting no change"}}, "known_limit": "Against measurements of liquid metals on crystals with a gap, this method's works of separation did worse than predicting no change. They are those of ideal, clean faces, and can be many times the measured ones, above all on diamond, SiC and nitrides.", "warnings": ["Nothing tests how far the two crystals would react in time, or whether this interface could be grown. Other faces, endings or oxygen contents can give very different values."], "caution": "Some of these results are doubtful; see the notes after them.", "substrate": {"formula": "SrMg2Bi2", "space_group": "P-3m1", "lattice_lengths_A": [4.796, 4.796, 7.939], "face": "(10-11)", "cells_in_the_ending": 1, "outer_planes_before_relaxing": "Mg, SrBi at 0.9 Å, Bi at 1.4 Å, Mg at 2.1 Å", "on_the_relaxed_bare_face": "each element's outermost atom lies at a depth of 0.0 Å for Mg, 0.3 Å for Bi and 0.8 Å for Sr", "hse06_gap_eV": 0.48, "r2scan_rvv10_gap_without_spin_orbit_coupling_eV": 1.14, "spin_orbit_coupling_included": true, "bare_ionisation_energy_eV": 3.32, "bare_electron_affinity_eV": 2.84}, "film": {"formula": "MgPd", "space_group": "Pm-3m", "lattice_lengths_A": [3.142, 3.142, 3.142], "face": "(100)", "cells_in_the_ending": 1, "outer_planes_before_relaxing": "Pd, Mg at 1.6 Å", "on_the_relaxed_bare_face": "each element's outermost atom lies at a depth of 0.0 Å for Pd and 1.5 Å for Mg", "note": "The lattice lengths are the unstrained crystal's, and the bare levels the strained film's.", "bare_work_function_eV": 4.63}, "fit": "9 cells of MgPd(100) on 2 of SrMg₂Bi₂(10-11), with [010] along [2-1-1-3], in 85.9 Å² and 132 atoms; the film is strained by +1.6% and −4.9% in the plane and +3.4% along its normal", "values": {"electron_barrier_eV": 0.52, "hole_barrier_eV": -0.04, "work_of_separation_J_per_m2": 1.66, "shortest_distance_across_A": 2.48, "interface_dipole_eV": 1.28}, "standard_errors": {}, "definitions": {"electron_barrier_eV": "The substrate's conduction edge less the Fermi level.", "hole_barrier_eV": "The Fermi level less the substrate's valence edge.", "work_of_separation_J_per_m2": "The energy to part the interface into two relaxed slabs, with the film still strained.", "shortest_distance_across_A": "The shortest distance between an atom of the substrate and one of the film.", "interface_dipole_eV": "How far joining raises the film's levels against the substrate's, from where a common vacuum level puts them."}, "search": ["the learned potential PET-MAD, with D3's dispersion, relaxed 32 placings of 2 pairs of endings, and has a work of separation of 1.76 J/m² for this one", "SrMg₂Bi₂ ends, before relaxing and in one cell of its face, in Mg, SrBi at 0.9 Å, Bi at 1.4 Å, Mg at 2.1 Å", "MgPd ends, before relaxing and in one cell of its face, in Pd, Mg at 1.6 Å"], "other_endings": ["in the same DFT with MgPd ending in Mg, Pd at 1.6 Å, which ranks 0.97 J/m² behind: electron barrier 0.11 eV, hole barrier 0.37 eV, dipole +0.46 eV and work of separation 0.69 J/m², with a bare work function of 3.41 eV for MgPd and Mg–Mg nearest across (its joined cell's furthest atom, of Mg, moved 0.45 Å)"], "bonding": "shortest distance across 2.48 Å (Pd–Mg, the film's atom first); contacts within 1.17 times their covalent radii and 0.7 Å of both atoms' shortest: Pd–Mg 8.1 per nm² at 2.48–3.18 Å, Pd–Bi 9.3 per nm² at 2.76–3.04 Å, Pd–Sr 7.0 per nm² at 2.86–3.52 Å, Mg–Mg 2.3 per nm² at 3.09–3.21 Å", "structure": {"cell_A": [[2.398, 8.96, 0.0], [-9.592, 0.0, 0.0], [0.0, 0.0, 46.08]], "symbols": "Mg Bi Sr Bi Mg Mg Bi Sr Bi Mg Mg Bi Sr Bi Mg Mg Bi Sr Bi Mg Mg Bi Sr Bi Mg Mg Bi Sr Bi Mg Mg Bi Sr Bi Mg Mg Bi Sr Bi Mg Mg Bi Sr Bi Mg Mg Bi Sr Bi Mg Mg Bi Sr Bi Mg Mg Bi Sr Bi Mg Mg Pd Mg Pd Mg Pd Mg Pd Mg Pd Mg Pd Mg Pd Mg Pd Mg Pd Mg Pd Mg Pd Mg Pd Mg Pd Mg Pd Mg Pd Mg Pd Mg Pd Mg Pd Mg Pd Mg Pd Mg Pd Mg Pd Mg Pd Mg Pd Mg Pd Mg Pd Mg Pd Mg Pd Mg Pd Mg Pd Mg Pd Mg Pd Mg Pd Mg Pd Mg Pd Mg Pd", "substrate_atoms": 60, "positions_from_the_learned_potential_A": [[-2.4, 4.41, 6.7], [-4.8, 5.91, 6.98], [-2.4, 8.33, 7.42], [-2.4, 1.74, 7.58], [-4.8, 3.17, 8.46], [-4.79, 6.27, 9.92], [-2.4, 7.78, 10.76], [-2.4, 1.26, 11.06], [-4.8, 3.68, 11.35], [-2.4, 5.18, 12.13], [-2.4, 8.22, 13.66], [-2.4, 0.76, 14.44], [-4.8, 3.18, 14.74], [-2.4, 5.61, 15.03], [-4.8, 7.1, 15.81], [-2.4, 1.19, 17.34], [-4.8, 2.68, 18.12], [-2.4, 5.11, 18.42], [-4.8, 7.54, 18.71], [-4.8, 0.07, 19.49], [-4.8, 3.12, 21.02], [-2.4, 4.61, 21.8], [-4.79, 7.02, 22.09], [-4.79, 0.47, 22.35], [-2.41, 1.98, 23.07], [-2.42, 5.16, 24.77], [-4.78, 6.84, 25.52], [-2.11, 8.81, 25.64], [-2.57, 2.53, 25.92], [-4.94, 4.36, 26.73], [-7.2, 4.41, 6.7], [-0.01, 5.91, 6.98], [-7.2, 8.33, 7.42], [-7.2, 1.74, 7.58], [-0.0, 3.17, 8.46], [0.0, 6.27, 9.92], [-7.19, 7.78, 10.76], [-7.19, 1.26, 11.06], [-0.0, 3.68, 11.35], [-7.19, 5.18, 12.13], [-7.19, 8.22, 13.66], [-7.19, 0.76, 14.44], [0.0, 3.18, 14.74], [-7.19, 5.61, 15.03], [0.0, 7.1, 15.81], [-7.19, 1.19, 17.34], [0.0, 2.68, 18.12], [-7.19, 5.11, 18.42], [-0.0, 7.54, 18.71], [0.0, 0.07, 19.49], [-0.0, 3.12, 21.02], [-7.19, 4.61, 21.8], [0.0, 6.99, 22.15], [-0.01, 0.47, 22.4], [-7.21, 1.96, 23.07], [-7.12, 5.04, 24.72], [0.08, 6.33, 25.73], [2.25, 8.95, 25.85], [-6.86, 2.21, 25.96], [0.18, 3.4, 26.59], [-2.43, 3.93, 39.38], [-4.29, 2.93, 37.86], [-2.43, 3.93, 36.21], [-4.29, 2.93, 34.6], [-2.42, 3.93, 32.99], [-4.27, 2.92, 31.4], [-2.43, 3.97, 29.73], [-4.17, 2.65, 28.36], [-5.36, 4.93, 39.38], [-7.22, 3.93, 37.86], [-5.36, 4.92, 36.21], [-7.22, 3.93, 34.6], [-5.36, 4.91, 33.0], [-7.23, 3.97, 31.38], [-5.3, 4.92, 29.75], [-7.2, 3.92, 28.23], [1.3, 5.92, 39.38], [-0.56, 4.92, 37.86], [1.3, 5.92, 36.21], [-0.56, 4.92, 34.6], [1.3, 5.91, 33.01], [-0.56, 4.95, 31.37], [1.35, 5.96, 29.71], [-0.61, 5.15, 28.28], [-3.23, 0.94, 39.38], [-2.7, 8.91, 37.86], [-3.23, 0.94, 36.21], [-2.69, 8.91, 34.6], [-3.22, 0.94, 33.01], [-2.73, 8.91, 31.47], [-3.18, 0.84, 29.9], [-2.77, 8.94, 28.45], [-6.16, 1.94, 39.38], [-8.02, 0.94, 37.86], [-6.16, 1.94, 36.21], [-8.02, 0.94, 34.6], [-6.17, 1.95, 33.0], [-8.05, 0.94, 31.4], [-6.19, 1.98, 29.86], [-8.01, 1.02, 28.27], [0.5, 2.94, 39.38], [-1.36, 1.94, 37.86], [0.5, 2.93, 36.21], [-1.36, 1.94, 34.6], [0.51, 2.95, 33.0], [-1.33, 1.94, 31.4], [0.48, 2.99, 29.78], [-1.35, 1.88, 28.31], [-1.63, 6.92, 39.38], [-3.49, 5.92, 37.86], [-1.63, 6.91, 36.21], [-3.49, 5.92, 34.6], [-1.63, 6.91, 33.01], [-3.51, 5.92, 31.42], [-1.66, 6.97, 29.86], [-3.47, 6.09, 28.16], [-4.56, 7.91, 39.38], [-6.43, 6.92, 37.86], [-4.56, 7.91, 36.21], [-6.42, 6.91, 34.6], [-4.58, 7.91, 33.01], [-6.44, 6.89, 31.42], [-4.64, 7.9, 29.81], [-6.3, 6.85, 28.09], [2.1, 8.91, 39.38], [0.24, 7.91, 37.86], [2.1, 8.91, 36.21], [0.24, 7.91, 34.6], [2.1, 8.91, 33.01], [0.28, 7.88, 31.43], [2.11, 8.84, 29.72], [0.16, 7.91, 28.18]], "relaxed_positions_A": [[-2.4, 4.41, 6.7], [-4.8, 5.91, 6.98], [-2.4, 8.33, 7.42], [-2.4, 1.74, 7.58], [-4.8, 3.17, 8.46], [-4.79, 6.27, 9.92], [-2.4, 7.78, 10.76], [-2.4, 1.26, 11.06], [-4.8, 3.68, 11.35], [-2.4, 5.18, 12.13], [-2.4, 8.22, 13.66], [-2.4, 0.76, 14.44], [-4.8, 3.18, 14.74], [-2.4, 5.61, 15.03], [-4.8, 7.1, 15.81], [-2.4, 1.19, 17.34], [-4.8, 2.68, 18.12], [-2.4, 5.11, 18.42], [-4.8, 7.54, 18.71], [-4.8, 0.07, 19.49], [-4.8, 3.12, 21.02], [-2.4, 4.61, 21.8], [-4.8, 7.02, 22.08], [-4.8, 0.47, 22.34], [-2.41, 1.96, 23.06], [-2.44, 5.18, 24.76], [-4.81, 6.86, 25.52], [-2.12, 8.84, 25.66], [-2.57, 2.54, 25.9], [-4.92, 4.36, 26.72], [-7.2, 4.41, 6.7], [-0.01, 5.91, 6.98], [-7.2, 8.33, 7.42], [-7.2, 1.74, 7.58], [-0.0, 3.17, 8.46], [0.0, 6.27, 9.92], [-7.19, 7.78, 10.76], [-7.19, 1.26, 11.06], [0.0, 3.68, 11.35], [-7.19, 5.18, 12.13], [-7.19, 8.22, 13.66], [-7.19, 0.76, 14.44], [0.0, 3.18, 14.74], [-7.19, 5.61, 15.03], [0.0, 7.1, 15.81], [-7.19, 1.19, 17.34], [0.0, 2.68, 18.12], [-7.19, 5.11, 18.42], [0.0, 7.54, 18.71], [0.0, 0.07, 19.49], [0.0, 3.12, 21.02], [-7.19, 4.61, 21.8], [-0.0, 7.0, 22.13], [-0.01, 0.46, 22.38], [-7.21, 1.95, 23.07], [-7.12, 5.04, 24.73], [0.06, 6.34, 25.72], [2.23, 8.97, 25.83], [-6.86, 2.23, 25.93], [0.18, 3.41, 26.59], [-2.42, 3.93, 39.54], [-4.28, 2.93, 38.01], [-2.42, 3.93, 36.36], [-4.28, 2.93, 34.76], [-2.41, 3.93, 33.08], [-4.26, 2.93, 31.43], [-2.43, 3.98, 29.72], [-4.19, 2.63, 28.35], [-5.35, 4.93, 39.54], [-7.21, 3.93, 38.01], [-5.35, 4.92, 36.36], [-7.21, 3.93, 34.76], [-5.34, 4.91, 33.1], [-7.22, 3.96, 31.41], [-5.29, 4.92, 29.74], [-7.17, 3.9, 28.21], [1.31, 5.92, 39.54], [-0.55, 4.92, 38.01], [1.31, 5.92, 36.36], [-0.55, 4.92, 34.76], [1.31, 5.91, 33.11], [-0.54, 4.94, 31.4], [1.38, 5.95, 29.7], [-0.6, 5.15, 28.29], [-3.22, 0.95, 39.54], [-2.68, 8.91, 38.01], [-3.22, 0.94, 36.36], [-2.68, 8.91, 34.76], [-3.21, 0.94, 33.1], [-2.72, 8.91, 31.5], [-3.16, 0.84, 29.92], [-2.74, 8.92, 28.45], [-6.15, 1.94, 39.54], [-8.01, 0.94, 38.01], [-6.15, 1.94, 36.36], [-8.01, 0.94, 34.76], [-6.16, 1.95, 33.09], [-8.04, 0.95, 31.44], [-6.19, 1.97, 29.87], [-7.97, 0.99, 28.24], [0.51, 2.94, 39.54], [-1.35, 1.94, 38.01], [0.51, 2.93, 36.36], [-1.35, 1.94, 34.76], [0.52, 2.94, 33.09], [-1.33, 1.95, 31.44], [0.49, 2.97, 29.76], [-1.37, 1.88, 28.29], [-1.62, 6.92, 39.54], [-3.48, 5.92, 38.01], [-1.62, 6.92, 36.36], [-3.48, 5.92, 34.76], [-1.62, 6.92, 33.1], [-3.5, 5.92, 31.45], [-1.64, 6.96, 29.87], [-3.47, 6.13, 28.15], [-4.55, 7.91, 39.54], [-6.41, 6.92, 38.01], [-4.55, 7.91, 36.36], [-6.41, 6.92, 34.76], [-4.57, 7.91, 33.11], [-6.43, 6.89, 31.46], [-4.63, 7.9, 29.83], [-6.29, 6.88, 28.1], [2.11, 8.91, 39.54], [0.25, 7.91, 38.01], [2.11, 8.91, 36.36], [0.25, 7.91, 34.76], [2.11, 8.91, 33.1], [0.29, 7.86, 31.47], [2.13, 8.86, 29.72], [0.17, 7.92, 28.17]], "largest_force_eV_per_A": 0.016}, "notes_on_the_results": {"warnings": ["A negative barrier's size isn't reliable, since the edges were corrected after the charge had settled, and the k-mesh misses the band's extremum. It means that there is little or no barrier, and that the other is about the gap.", "The comparison with measurements had no search of the whole zone, and took every spin–orbit shift from r²SCAN, so it doesn't test how the edges of SrMg₂Bi₂ are found here."]}, "run_times": ["structure search with the learned potential PET-MAD and D3 (132 atoms): 152 s on 16 vCPUs (AMD EPYC).", "r²SCAN+rVV10 potentials and edges of a bulk crystal in our DFT code (5 atoms): 5 s on 16 vCPUs (AMD EPYC).", "HSE06 band edges of a bulk crystal in our DFT code (5 atoms): 10 s on 16 vCPUs (AMD EPYC).", "r²SCAN+rVV10 relaxation of a slab in our DFT code, 5 runs (60 to 132 atoms): 87 to 622 s each on 16 vCPUs (Intel Xeon).", "r²SCAN+rVV10 single point of a slab in our DFT code, 5 runs (60 to 132 atoms): 86 to 992 s each on 16 vCPUs (Intel Xeon).", "HSE06 band edges of SrMg₂Bi₂, at listed points and over the zone, in our DFT code (5 atoms): 22 s on 16 vCPUs (Intel Xeon).", "HSE06 band edges of SrMg₂Bi₂ over the zone, without and with spin–orbit coupling, each started from r²SCAN, in our DFT code (5 atoms): 219 s on 16 vCPUs (Intel Xeon)."]}